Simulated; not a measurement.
{"formula": "Y3MgC3", "space_group": "Pmma", "property": "plasma frequency and Fermi velocity", "method": {"name": "r²SCAN+rVV10", "program": "The DFT code and BoltzTraP2 26.3.1", "known_error": "In our tests on 28 metals, its plasma frequencies missed the measured ones by 13% in the median and were mostly too high, most of all in the magnets Fe and FeSn, at 1.7 and 2.6 times the measured."}, "notes": ["BoltzTraP2 interpolated the bands from 940 irreducible k-points. The sums over the Fermi surface are at 300 K, without spin–orbit coupling. The plasma frequency is Drude's, unscreened. All electrons are taken to have one mean free path λ, which isn't calculated. Correlations that make electrons heavier are left out."], "values": {"plasma_frequency_eV": 2.51, "rms_fermi_velocity_1e5_m_per_s": 3.97, "resistivity_times_mean_free_path_1e-16_ohm_m2": 32.8, "lowest_plasma_frequency_eV": 1.85, "highest_plasma_frequency_eV": 3.2, "resistivity_times_mean_free_path_along_best_axis_1e-16_ohm_m2": 20.6, "resistivity_times_mean_free_path_along_worst_axis_1e-16_ohm_m2": 55.9}, "structure": {"cell": {"a": 7.051, "b": 3.556, "c": 10.636}, "sites": [["Y", "2e", 0.25, 0, 0.0376], ["Y", "4j", 0.0129, 0.5, 0.2809], ["Mg", "2e", 0.25, 0, 0.4894], ["C", "2e", 0.25, 0, 0.2786], ["C", "4j", 0.0079, 0.5, 0.9383]], "relaxed_in": "r²SCAN+rVV10", "starting_structure": "a guess, made by putting other elements into another crystal's structure, and relaxing or resizing it with learned potentials"}, "ground_state": {"method": "r²SCAN+rVV10", "program": "dft", "energy_above_hull_meV_per_atom": 0, "magnetic_order": "none"}, "notes_on_the_results": {"notes": ["The plasma frequency is 3.20 eV along b, 2.28 along a and 1.85 along c, with a root mean square of 2.51. On their own k-mesh, these sums have 0.29 states per eV and atom at the Fermi level.", "The resistivity times λ is 20.6 × 10⁻¹⁶ Ω m² along b, 40.1 along a and 55.9 along c, with a harmonic mean of 32.8."]}, "run_times": {"this_property": ["r²SCAN+rVV10 single point with band energies, 7 runs (14 atoms, 162 k-points): from 11 s (bands at 60 k-points) to 35 s (bands at 940 k-points) on 16 vCPUs (AMD EPYC), summing to 2.1 min.", "BoltzTraP2, band interpolation and Boltzmann transport, 4 runs (14 atoms, 6 bands): from 3 s (60 irreducible k-points) to 7 s (940 irreducible k-points) on 4 vCPUs (AMD EPYC), summing to 17 s.", "Together these used 35 vCPU-minutes."]}}